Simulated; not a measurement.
{"formula": "FrPdTe", "space_group": "C2/m", "property": "relaxed structure and formation energy", "method": {"name": "r²SCAN+rVV10", "program": "dft", "known_error": "On compounds with a large volume per atom in our tests, it missed measured formation enthalpies by 0.06 eV per atom and volumes by 1.7% on average."}, "notes": ["The values with spin–orbit coupling rest on a further run, with no atom moved. All the others leave it out.", "The hull is built from a list of measured and predicted phases of these elements, in the same method. Most of those were relaxed by a learned potential and then loosely by DFT, which in a few left the potential's cell as it was.", "The states at the Fermi level are averaged over about 0.1 eV.", "Nearly all the compounds of Fr from which the hull is built are copies of like elements' compounds, so a missing competing phase is likelier than usual.", "Francium has no stable isotope, so this crystal is radioactive."], "caution": "Some of these results are doubtful; see the notes after them.", "values": {"formation_energy_eV_per_atom": -0.768, "energy_above_hull_meV_per_atom": 11, "band_gap_eV": 0.0, "states_at_fermi_level_per_eV_per_atom": 0.3, "unenhanced_sommerfeld_coefficient_mJ_per_K2_per_mol_of_atoms": 0.71, "density_g_per_cm3": 6.93, "volume_Å3_per_atom": 36.51, "magnetic_order": "none", "formation_energy_with_spin_orbit_eV_per_atom": -0.765, "band_gap_with_spin_orbit_eV": 0.0, "states_at_fermi_level_with_spin_orbit_per_eV_per_atom": 0.31, "dimensions_of_bonding": 3, "is_polar": false, "nearest_neighbours_Å": {"Pd–Te": 2.6, "Fr–Pd": 3.48}, "neighbours": {"Fr": "5 Pd (1 at 3.48 and 4 at 3.96 to 4.31 Å), 7 Te at 3.98 to 4.30 Å and 1 Fr at 4.30 Å", "Pd": "3 Te (2 at 2.60 and 1 at 2.68 Å), 2 Pd at 2.79 Å and 4 Fr (1 at 3.48, 1 at 3.96 and 2 at 4.06 Å)", "Te": "3 Pd (2 at 2.60 and 1 at 2.68 Å) and 7 Fr at 3.98 to 4.30 Å"}, "lowest_mixture_of_other_formulas": [{"formula": "Fr2PdTe2", "space_group": "Immm", "share_of_atoms": 0.625, "formation_energy_eV_per_atom": -0.923, "structure_is_by_analogy": true}, {"formula": "Pd5Te", "space_group": "C2/m", "share_of_atoms": 0.25, "formation_energy_eV_per_atom": -0.218, "structure_is_by_analogy": true}, {"formula": "Fr2Te", "space_group": "Pnma", "share_of_atoms": 0.125, "formation_energy_eV_per_atom": -1.177, "structure_is_by_analogy": true}], "energy_above_that_mixture_meV_per_atom": 11}, "structure": {"cell": {"a": 14.379, "b": 4.643, "c": 6.875, "beta": 107.3}, "sites": [["Fr", "4i", 0.1053, 0, 0.2969], ["Pd", "4i", 0.2086, 0, 0.8983], ["Te", "4i", 0.3717, 0, 0.2128]], "relaxed_in": "r²SCAN+rVV10", "before_relaxation": {"source": "a guess, made by putting other elements into another crystal's structure, with its cell estimated from like compounds, by learned potentials and a fit to DFT's volumes", "space_group": "P-1", "cell": {"a": 4.681, "b": 7.089, "c": 7.575, "alpha": 105.7, "beta": 106.31, "gamma": 91.97}, "sites": [["Fr", "2i", 0.0891, 0.3044, 0.2057], ["Pd", "2i", 0.2087, 0.9064, 0.4182], ["Te", "2i", 0.3702, 0.2164, 0.7416]]}}, "notes_on_the_results": {"notes": ["DFT reaches this structure both by itself and after a learned potential has taken the relaxation's first steps. No distortion of lower symmetry was looked for, except any that an order of spins or orbitals brings, so the crystal may be unstable against one.", "The crystal's relaxation began in space group P-1 with 6 atoms in the primitive cell, and ended within 0.03 Å of the higher symmetry of space group C2/m.", "Through its 3 Te, Pd shares edges with 2 Pd, and corners with 2 Pd (Pd–Te–Pd 126°). That count leaves out Fr.", "The formation energy is relative to bcc Fr (a calculated form, as the solid has never been made), fcc Pd (ferromagnetic in r²SCAN+rVV10, unlike the real metal; the moments lower that metal by about 10 meV per Pd atom) and trigonal Te.", "Another structure of this formula, one built by analogy with a form of CsPdTe, in space group P-1, is level with the crystal, and has nearly the same volume.", "No lower state came from starting with parallel spins."]}, "run_times": {"relaxation_and_ground_state": ["The learned potential PET-MAD, first guess at the structure, which DFT may not use (6 atoms): 15 s on 4 vCPUs (Intel Xeon).", "r²SCAN+rVV10 single point, 2 runs (6 atoms, 45 k-points, spin-polarised): 1.8 to 2.7 min each on 4 vCPUs (Intel Xeon).", "r²SCAN+rVV10 single point, 3 runs (6 atoms, 168 k-points, light settings): from 18 s to 56 s (spin-polarised) on 16 vCPUs (Intel Xeon), summing to 1.7 min.", "r²SCAN+rVV10 relaxation, 4 runs (6 atoms): from 21 s (60 k-points, 5 steps) to 5.2 min (200 k-points, 13 steps) on 16 vCPUs, summing to 8.4 min.", "r²SCAN+rVV10 single point with band energies (6 atoms, 210 k-points, bands at 514 k-points): 64 s on 16 vCPUs (Intel Xeon).", "r²SCAN+rVV10 single point with density of states (6 atoms, 96 k-points, 768-point k-mesh for the density of states): 38 s on 16 vCPUs (Intel Xeon).", "r²SCAN+rVV10+SOC single point with density of states (6 atoms, 96 k-points, 768-point k-mesh for the density of states): 2.0 min on 16 vCPUs (AMD EPYC).", "Together these used 4.0 vCPU-hours."]}}